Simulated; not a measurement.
{"material": "Fm-3m LaS(100) on Fd-3m MgAl₂O₄(100)", "family": "metals on semiconductors and insulators", "design": {"substrate": "MgAl2O4", "film": "LaS", "fit": 1}, "method": "One abrupt interface between two stoichiometric slabs in vacuum, at 0 K, with the film strained to the substrate. Indices are on the axes of each space group's standard setting. Each crystal was relaxed beforehand in r²SCAN+rVV10 in VASP. The learned potential PET-MAD ranked its faces and endings, and with D3 chose the arrangement, and but for magnetic metals and some other magnets set the film's thinning and inner displacements and each slab's far face, which DFT holds as they are. r²SCAN+rVV10 in our DFT code (PAW, 480 eV, dipole correction) relaxed up to 6 Å on each side of the interface, and the same atoms of each slab alone, for up to three pairs of endings. The values are those of the pair with the highest work of separation less the cost of its two cuts, which is the potential's less what the bare slabs gain in DFT. That pair's bare substrate is then looked up in a table, made once beforehand, of the slabs that this library's calculations relaxed for the same cut of that face. The lowest in the same cell and on the same k-mesh is taken, unless one on another mesh, or in a smaller cell that tiles this one, is clearly lower. Any with more paired anions is passed over. The table's slab is run as it stands, in this cell and on this k-mesh, and here it's 0.81 J/m² lower than the search's own. So the work of separation, the substrate's bare levels and the dipole are that slab's. The bare film is the search's own, and may not be its lowest. The field that carries the joined cell's band edges to the interface is still fitted with the search's own slab. Band edges are those of the unstrained bulk crystals in HSE06, plus any spin–orbit shift, lined up by the atoms' potentials in each slab's middle, and followed to the interface along any field there.", "check_against_measurements": {"summary": "The barriers were compared with published measurements on 249 pairs, whatever face was measured and with a pair's two barriers related by its measured gap, and were 0.45 eV off for electrons and 0.53 for holes (root mean square), with the largest misses on wide gaps. Their differences between two substrates under one metal beat predicting none, though for electrons only narrowly without the gaps of over 5 eV, but those between two metals on one substrate didn't: they were 0.44 eV off against 0.38, though 70% of those measured at 0.2 eV or more had the right sign. The works were compared with those of 62 pairs, mostly from liquid drops on ceramics or glass and then raised by 28% (the median by which the solid metals' calculated surface energies exceed their liquids' measured surface tensions), and were 0.76 J/m² too high on average, most of all on nitrides, SiC and diamond, and their differences were worse than predicting none (1.04 against 0.54 J/m²). The dipole is unchecked. Where two metals' barriers were calculated to differ by 0.65 eV or more, the measured difference was typically a third of that, so a ranking of metals is the calculation's, and may not hold in real contacts. The 25 electron barriers that were calculated at 0.6 eV or less, with 1.5 eV or more for holes, were 0.5 eV too low on average. About a fifth of the library was added after this comparison: most of its magnets, ordered alloys and semimetals, every crystal of over 24 atoms, and those with Pr, Nd or a noble gas. Eleven electron barriers with those metals, seven of them Cr's, were then 0.77 eV off, or 0.43 without Cr on BN, which was 2.2 eV too low. Three more were stopped unfinished.", "properties": {"electron barrier": {"bar": "missed, with an error in a change of substrate of 0.63 eV, against a bar of 0.40 and 1.31 for predicting no change", "least_change_taken_as_resolved": "0.65 eV"}, "hole barrier": {"bar": "missed, with an error in a change of substrate of 0.80 eV, against a bar of 0.40 and 1.71 for predicting no change", "least_change_taken_as_resolved": "0.8 eV"}}, "failed": {"a barrier's change between two metals on one substrate": "an error of 0.44 eV, against a bar of 0.40 and 0.38 for predicting no change", "work of separation": "an error in a change of 1.04 J/m², against a bar of 0.45 and 0.54 for predicting no change"}}, "known_limit": "Against measurements of liquid metals on crystals with a gap, this method's works of separation did worse than predicting no change. They are those of ideal, clean faces, and can be many times the measured ones, above all on diamond, SiC and nitrides. Our DFT code often warns that a k-mesh, which is shifted off Γ, lacks the crystal's symmetry. For 107 bulk crystals with that warning, the HSE06 gaps were within 0.1 eV of VASP's. Its effect on the slabs is untested.", "warnings": ["Nothing tests how far the two crystals would react in time, or whether this interface could be grown. Other faces, endings or oxygen contents can give very different values."], "caution": "Some of these results are doubtful; see the notes after them.", "substrate": {"formula": "MgAl2O4", "space_group": "Fd-3m", "lattice_lengths_A": [8.062, 8.062, 8.062], "face": "(100)", "cells_in_the_ending": 1, "outer_planes_before_relaxing": "AlO₂, Mg at 1.1 Å, Al₂O₄ at 2.1 Å (the cut goes through a plane of Al₂O₄, and leaves it partly filled, with AlO₂)", "on_the_relaxed_bare_face": "each element's outermost atom lies at a depth of 0.0 Å for O, 1.0 Å for Al and 1.2 Å for Mg", "hse06_gap_eV": 7.27, "r2scan_rvv10_gap_without_spin_orbit_coupling_eV": 6.22, "spin_orbit_coupling_included": false, "bare_ionisation_energy_eV": 8.99, "bare_electron_affinity_eV": 1.72}, "film": {"formula": "LaS", "space_group": "Fm-3m", "lattice_lengths_A": [5.866, 5.866, 5.866], "face": "(100)", "cells_in_the_ending": 1, "outer_planes_before_relaxing": "LaS, LaS at 2.9 Å", "on_the_relaxed_bare_face": "each element's outermost atom lies at a depth of 0.0 Å for S and 0.3 Å for La", "note": "The lattice lengths are the unstrained crystal's, and the bare levels the strained film's.", "bare_work_function_eV": 2.0}, "fit": "2 cells of LaS(100) on 1 of MgAl₂O₄(100), with [010] along [011], in 32.5 Å² and 79 atoms; the film is strained by −2.8% and −2.8% in the plane and +1.0% along its normal", "values": {"electron_barrier_eV": null, "hole_barrier_eV": null, "work_of_separation_J_per_m2": null, "shortest_distance_across_A": null, "interface_dipole_eV": null}, "standard_errors": {}, "definitions": {"electron_barrier_eV": "The substrate's conduction edge less the Fermi level.", "hole_barrier_eV": "The Fermi level less the substrate's valence edge.", "work_of_separation_J_per_m2": "The energy to part the interface into two relaxed slabs, with the film still strained.", "shortest_distance_across_A": "The shortest distance between an atom of the substrate and one of the film.", "interface_dipole_eV": "How far joining raises the film's levels against the substrate's, from where a common vacuum level puts them."}, "search": ["MgAl₂O₄ ends, before relaxing and in one cell of its face, in AlO₂, Mg at 1.1 Å, Al₂O₄ at 2.1 Å (the cut goes through a plane of Al₂O₄, and leaves it partly filled, with AlO₂)", "LaS ends, before relaxing and in one cell of its face, in LaS, LaS at 2.9 Å"], "other_endings": [], "bonding": null, "structure": {"cell_A": [[5.7, 0.0, 0.0], [0.0, 5.7, 0.0], [0.0, 0.0, 43.2]], "symbols": "O Al O Mg O O Al Al O O Mg O O Al Al O O Mg O O Al Al O O Mg O O Al Al O O Mg O O Al Al O O Mg O O Al Al O O Mg O O Al Al O O Mg O O Al Al O O Mg O Al O La S La S La S La S La S La S La S La S", "substrate_atoms": 63, "positions_from_the_learned_potential_A": [[1.28, 3.2, 6.66], [5.66, 3.94, 7.3], [4.09, 4.57, 7.21], [2.75, 3.1, 7.83], [5.61, 1.12, 8.91], [0.09, 4.37, 9.04], [4.18, 5.61, 8.95], [1.35, 0.05, 9.27], [2.71, 4.44, 9.28], [2.79, 1.27, 9.01], [0.01, 2.7, 10.08], [1.56, 0.08, 11.07], [4.09, 0.01, 10.96], [2.87, 1.45, 11.1], [2.83, 4.28, 11.12], [4.12, 2.85, 11.2], [1.57, 2.84, 11.22], [5.64, 5.7, 12.12], [2.85, 4.12, 13.01], [2.85, 1.58, 13.01], [1.43, 2.85, 13.12], [4.28, 2.85, 13.12], [0.0, 1.58, 13.23], [5.7, 4.12, 13.23], [2.85, -0.0, 14.13], [4.43, 2.85, 15.03], [1.27, 2.85, 15.03], [-0.0, 4.28, 15.14], [-0.0, 1.43, 15.14], [1.27, -0.0, 15.24], [4.43, -0.0, 15.24], [2.85, 2.85, 16.14], [5.7, 1.27, 17.04], [5.7, 4.43, 17.04], [4.28, -0.0, 17.15], [1.43, -0.0, 17.15], [2.85, 4.43, 17.26], [2.85, 1.27, 17.26], [5.7, 2.85, 18.16], [1.58, -0.0, 19.06], [4.12, -0.0, 19.06], [2.85, 1.43, 19.17], [2.85, 4.28, 19.17], [4.12, 2.85, 19.28], [1.58, 2.85, 19.28], [0.0, 5.65, 20.15], [2.85, 4.12, 21.09], [2.86, 1.58, 21.08], [1.43, 2.86, 21.18], [4.27, 2.85, 21.16], [0.0, 1.57, 21.2], [5.69, 4.1, 21.33], [2.91, 0.0, 22.21], [4.44, 2.77, 23.14], [1.25, 2.76, 23.12], [5.64, 4.24, 23.29], [0.0, 1.35, 23.0], [1.28, 5.68, 23.31], [4.51, 0.03, 23.31], [2.88, 2.78, 24.28], [0.15, 4.36, 25.21], [1.72, 5.29, 25.06], [2.47, 1.2, 25.44], [1.44, 5.46, 36.27], [1.44, 2.61, 36.54], [1.44, 2.61, 33.44], [1.44, 5.46, 33.44], [1.44, 5.46, 30.55], [1.45, 2.62, 30.35], [1.45, 2.66, 27.08], [1.37, 5.47, 27.74], [4.29, 2.61, 36.27], [4.29, 5.46, 36.54], [4.29, 5.46, 33.44], [4.29, 2.61, 33.44], [4.3, 2.61, 30.5], [4.29, 5.46, 30.42], [4.26, 5.41, 26.64], [4.31, 2.6, 27.59]], "relaxed_positions_A": [[1.28, 3.2, 6.66], [5.66, 3.94, 7.3], [4.09, 4.57, 7.21], [2.75, 3.1, 7.83], [5.61, 1.12, 8.91], [0.09, 4.37, 9.04], [4.18, 5.61, 8.95], [1.35, 0.05, 9.27], [2.71, 4.44, 9.28], [2.79, 1.27, 9.01], [0.01, 2.7, 10.08], [1.56, 0.08, 11.07], [4.09, 0.01, 10.96], [2.87, 1.45, 11.1], [2.83, 4.28, 11.12], [4.12, 2.85, 11.2], [1.57, 2.84, 11.22], [5.64, 5.7, 12.12], [2.85, 4.12, 13.01], [2.85, 1.58, 13.01], [1.43, 2.85, 13.12], [4.28, 2.85, 13.12], [0.0, 1.58, 13.23], [5.7, 4.12, 13.23], [2.85, 0.0, 14.13], [4.43, 2.85, 15.03], [1.27, 2.85, 15.03], [0.0, 4.28, 15.14], [0.0, 1.43, 15.14], [1.27, 0.0, 15.24], [4.43, 0.0, 15.24], [2.85, 2.85, 16.14], [5.7, 1.27, 17.04], [5.7, 4.43, 17.04], [4.28, 0.0, 17.15], [1.43, 0.0, 17.15], [2.85, 4.43, 17.26], [2.85, 1.27, 17.26], [5.7, 2.85, 18.16], [1.58, 0.0, 19.06], [4.12, 0.0, 19.06], [2.85, 1.43, 19.17], [2.85, 4.28, 19.17], [4.12, 2.85, 19.28], [1.58, 2.85, 19.28], [0.0, 5.65, 20.17], [2.85, 4.12, 21.09], [2.85, 1.57, 21.08], [1.43, 2.86, 21.19], [4.27, 2.85, 21.18], [0.01, 1.58, 21.21], [5.69, 4.09, 21.33], [2.9, -0.01, 22.22], [4.44, 2.77, 23.14], [1.25, 2.76, 23.12], [5.63, 4.25, 23.33], [0.01, 1.34, 23.01], [1.29, 5.67, 23.33], [4.51, 0.03, 23.27], [2.86, 2.67, 24.29], [0.14, 4.4, 25.21], [1.76, 5.23, 25.09], [2.38, 1.17, 25.49], [1.52, 5.34, 36.33], [1.52, 2.49, 36.6], [1.53, 2.49, 33.51], [1.52, 5.34, 33.5], [1.53, 5.33, 30.66], [1.54, 2.48, 30.41], [1.57, 2.51, 27.28], [1.47, 5.33, 27.84], [4.37, 2.49, 36.33], [4.37, 5.34, 36.6], [4.38, 5.34, 33.51], [4.37, 2.49, 33.5], [4.39, 2.48, 30.61], [4.38, 5.33, 30.42], [4.35, 5.28, 26.85], [4.43, 2.45, 27.67]], "largest_force_eV_per_A": 0.043}, "notes_on_the_results": {"warnings": ["MgAl₂O₄'s bare levels, and so the dipole, are those of its partly filled plane, and may be far from a real surface's. So may the line-up, where the crystals hardly bond.", "Alone, the slab of MgAl₂O₄ has rearranged, moving an atom of O by 2.8 Å. Its bare levels are that slab's, and the work is measured against it.", "The method joins the film to the table's slab again only where under 0.5 J/m² of work is left, so this joined cell is the search's own, and may not be the lowest. A lower one would have a higher work, and could have another line-up and dipole.", "The comparison with measurements had each search's own bare slabs and joined cell, so it doesn't test a work that is found this way."], "why_null": "Values of electron_barrier_eV, hole_barrier_eV, work_of_separation_J_per_m2, shortest_distance_across_A, interface_dipole_eV and bonding that aren't known to be sound are left out."}, "run_times": ["structure search with the learned potential PET-MAD and D3 (79 atoms): 207 s on 16 vCPUs (AMD EPYC).", "r²SCAN+rVV10 potentials and edges of a bulk crystal in our DFT code (14 atoms): 4 s on 16 vCPUs (AMD EPYC).", "HSE06 band edges of a bulk crystal in our DFT code (14 atoms): 11 s on 16 vCPUs (Intel Xeon).", "r²SCAN+rVV10 relaxation of a slab in our DFT code, 3 runs (16 to 79 atoms): 23 to 197 s each on 16 vCPUs (AMD EPYC).", "r²SCAN+rVV10 single point of a slab in our DFT code, 3 runs (16 to 79 atoms): 12 to 110 s each on 16 vCPUs (AMD EPYC, Intel Xeon).", "r²SCAN+rVV10 single point of the table's slab in our DFT code (63 atoms): 81 s on 16 vCPUs (Intel Xeon).", "HSE06 band edges of MgAl₂O₄, at listed points and over the zone, in our DFT code (14 atoms): 17 s on 16 vCPUs (AMD EPYC)."]}